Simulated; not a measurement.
{"film": "amorphous In–Ga oxide (In:Ga = 2:1)", "defect": "an added N₂ molecule", "series": "N₂ molecules in amorphous In–Ga oxide (In:Ga = 2:1), from site to site", "method": "Plane-wave PAW DFT in our DFT code, at the one k-point (¼, ¼, ¼) and at the film's own fixed lattice. r²SCAN found the structures, with the middle of a smooth cutoff at 330 eV in the searches and then at 540 eV. HSE06, DD-PBE0 and HISS are single points at those structures, at 510 eV. DD-PBE0 has 1/ε∞ = 0.259 of exact exchange, by the film's calculated ε∞, and HISS is a double range-separated hybrid. An even number of electrons was relaxed without spin, and then tested for a lower magnetic state in r²SCAN, but not in the hybrids. \"HSE06, relaxed\" is no single point, but has each structure converged again in HSE06. At each charge DFT relaxed starting structures about the site. Where a first round of those gave a form of the wanted sort, with an even number of electrons, a learned potential proposed more. The lowest form of that sort was taken, which needn't be the lowest in the cell. Where hops were searched, it then settled, step by step, into any lower minimum that it reaches with its charge kept, either over less than 0.2 eV or, if that minimum is no hop away, by a way no higher than its lowest hop. The film wasn't annealed about it. Only whole, neutral N₂ was searched. The first starts lay within about 3.5 Å of the chosen O, and were followed wherever they relaxed to. No dispersion correction was added, which would lower a molecule's energy in the film. Its turning and rattling are treated as harmonic vibrations, which is crude in a wide void. A formation energy counts from the free molecule at rest. The edges are from a 2×2×2 mesh through Γ. Electrons that spread over more than a quarter of the atoms are the band's, and give no value. Atoms' charges and spins, lengths and harmonic wavenumbers are r²SCAN's, the last with all but the defect's own atoms held. A free energy adds the ideal gases, those atoms' modes and an O₂'s spin states, less the chosen O's three modes for each O of the film that those atoms include or replace, and no other change in the film's vibrations or edges. To see whether the glass itself had relaxed, each of r²SCAN's forms was undone and relaxed, which can miss a gain. A form one hop away wasn't, and may include one. It's the end of a hop that was recorded, and others may end lower. In, Ga and Zn count as bonded to O, F or N within 2.65, 2.35 and 2.5 Å, and to Cl within 0.35 more. Two anions are bonded within 2.1 Å, or 2.3 with Cl. A metal's count of O leaves out an added O₂. Its bond to O is broken or made if it passes that length by 0.15 Å on both sides. Coordinates are in Å from the middle of the defect's anions, or from the O that has most of a lone hole, as are a form's distances to the chosen site and to other forms. The film's change leaves out any atom that is added or taken out, with its bonds.", "film's_making": "The film is modelled by 8 cubic, periodic and stoichiometric cells of 180 atoms, with no surface and no hydrogen of their own. A learned potential cooled each from a melt, at 10 K/ps from 1,900 to 700 K, at no pressure. r²SCAN relaxed the cells to zero pressure, though a cube keeps a shear stress of about 1 GPa, and aged them: it put a vacancy (neutral, and +2) or a proton at each O, or a hydride beside each metal atom, relaxed, undid that and relaxed again, and kept any form that was over 0.04 eV lower with no O–O or metal–metal bond. A wider search can still find lower ones. A sputtered or ALD film isn't made so, and its structure may differ.", "known_errors": "At 30 sites of ten such defects in three compositions, r²SCAN's search was repeated with up to twice the starts and other random shakes. Of their 55 forms, 51 kept their energy within 0.05 eV. The other four differed by 0.3 to 0.5 eV (20 to 35% of r²SCAN's mean gap), two each way, so a search can miss a lower form. In cells four times as large, relaxed again in r²SCAN at the lower cutoff and with no new search, 55 formation energies moved by 0.13 eV, and 39 levels by 0.12 (root mean squares; both about 9% of that gap). Those of charged added O, of two holes and of two trapped electrons moved by up to 0.5. At the same structures, 16 r²SCAN levels differed in VASP by 0.04 eV, and 47 formation energies by 0.08 (root mean squares; 3 and 6% of that gap).", "lab_check": "No energy or level of this defect in an amorphous film was compared with a measurement, so those and their trends with composition are unchecked.", "cell": {"atoms": "In48 Ga24 O108", "side_Å": 13.25, "film's_density_g/cm³": 6.44}, "site": "cell 1, site 98, an O that was chosen beside its cell's widest void", "cell's_gap_eV": {"r²SCAN": 1.44, "HSE06": 2.44, "DD-PBE0": 3.22, "HISS": 3.4, "HSE06, relaxed": 2.55}, "charges": [{"charge": "0", "starting_structures": "36", "it_is": "an N₂ molecule", "bonds": ["N–N at 1.098 Å"], "its_anions": [{"atom": "N", "its_metals_(and_how_many_O_each_has)": "Ga at 2.32 Å (4 O)", "Bader_charge_e": -0.09}, {"atom": "N", "its_metals_(and_how_many_O_each_has)": "In at 2.41 Å (5 O)", "Bader_charge_e": -0.05}], "from_the_chosen_site_Å": 2.63, "film's_change": {"furthest_move": "O by 1.04 Å", "move_over_0.5_Å": "2 O", "bonds_broken": "1 In–O", "bonds_made": "1 In–O"}, "atoms_within_3.5_Å_xyz": "N 0.25 0.47 0.14; N -0.25 -0.47 -0.14; O 0.82 -0.17 -2.47; In 1.39 -1.80 -1.29; O -2.66 -0.15 -0.15; Ga 0.30 1.76 2.07; O -1.12 2.31 0.98; O 1.13 0.18 2.52; O 1.57 -2.33 0.82; O -1.55 -1.85 1.79; O -0.85 2.02 -2.13; In -2.40 1.83 -0.79; O 2.61 1.63 -0.51; In 0.43 -1.92 2.46; In 1.25 1.98 -2.11; Ga -2.85 -0.54 1.60; O -0.26 -3.13 -1.27", "its_own_atoms'_wavenumbers_cm⁻¹": [2327, 374, 333, 224, 191, 155], "formation_energy_eV": {"r²SCAN": 2.13, "HSE06": 2.4, "DD-PBE0": 2.36, "HISS": 2.05, "HSE06, relaxed": 2.42}, "to_add_for_a_free_energy_eV": {"against": "1 bar of N₂"}}], "note_on_the_runs": "A run of rough relaxations has up to four, with the time of all and the steps of the longest.", "run_times": ["rough r²SCAN relaxations of a search, in our DFT code, 11 runs (180 to 182 atoms): 120 to 1,126 s each on 4 vCPUs (AMD EPYC, Intel Xeon).", "relaxations with a learned potential, and not DFT (182 atoms): 10 s on one shared H100.", "r²SCAN relaxation and single point, in our DFT code (182 atoms): 185 s on 8 vCPUs (AMD EPYC).", "single points in HSE06, DD-PBE0, HISS, with the search for lower states, in our DFT code (182 atoms): 51 s on one H100.", "HSE06 relaxation and single point, in our DFT code (182 atoms): 25 s on one H100.", "r²SCAN force constants by finite differences, in our DFT code, 2 runs (180 to 182 atoms): 252 to 581 s each on 8 vCPUs (AMD EPYC, Intel Xeon).", "the molecule N₂ in each method, with its modes, in our DFT code (2 atoms): 376 s on 8 vCPUs (Intel Xeon).", "rough r²SCAN relaxations of a search, in our DFT code (180 atoms): 18 s on one H200.", "r²SCAN relaxation and single point, in our DFT code (180 atoms): 16 s on one H200.", "single points in HSE06, DD-PBE0, HISS, with the search for lower states, in our DFT code (180 atoms): 48 s on one H200.", "HSE06 relaxation and single point, in our DFT code (180 atoms): 24 s on one H200.", "single points in r²SCAN, HSE06, DD-PBE0, HISS, with the search for lower states, in our DFT code (180 atoms): 141 s on one H200.", "single points in HSE06, with the search for lower states, in our DFT code (180 atoms): 38 s on one H200."]}